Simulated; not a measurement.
{"reaction": "Mo(EtCp)2 + HCl → MoH(EtCp)2Cl", "what": "Oxidative addition in the gas: the metal inserts into the Cl–H bond of HCl.", "abbreviations": {"EtCp": "ethylcyclopentadienyl, C7H9"}, "about": "One reaction of two uncharged molecules in the gas. The first is a precursor for atomic layer or chemical vapour deposition, a fragment of one or the product of its earlier exchanges, and the other a co-reactant, etchant, by-product or radical that it may meet. Such reactions run where doses overlap, and are only analogues of those on a surface. The reaction was listed by rule, so the same pair may react faster in another way, and its molecules may never have been made. Each is taken as a monomer, though some, such as BH3 and many of Al's, dimerise. Formulas show which atoms are joined, and no multiple bonds.", "method": {"program": "PySCF 2.15.1, in Gaussian basis sets with density fitting. Elements beyond Kr have scalar-relativistic core potentials, and lighter ones no relativity.", "search": "The learned potential OrbMol-v2 searched each molecule's shapes, conformers and spins. It sought the path from random guesses with the bonds half made, and by drawing the free molecules together, and followed each saddle down on both sides. Isomers of one complex are taken to interconvert freely.", "structures": "The lowest few forms of each molecule and the lowest path's saddles were relaxed in ωB97X-D3(BJ), in def2-TZVP with def2-SVP on C and H. So were that path's intermediates, and the reactants' complex and the deepest one where the potential binds them by over 34 kJ/mol, in one whole spin. That functional also gave the harmonic vibrations (by finite differences), the dipoles, the Mayer bond orders and the Hirshfeld charges, whose free atoms are spherical, spin-restricted Hartree–Fock ones.", "energies": "Single points on those structures in def2-TZVPD, with no counterpoise correction. ωB97M-V is the main method, and each molecule has the spin that is lowest in it. Open shells are unrestricted, and so is a singlet saddle, pair's complex or molecule with a partly filled d shell, where ωB97X-D3(BJ) finds that lower. Those states were tested for stability only in that functional, from which the others start. The d⁰ molecules of Cr, Ru and Os were tested too, unless a doubt says otherwise, but are taken as open shells only where all four functionals prefer that by 8 kJ/mol or more, since exact exchange favours it. Other singlet molecules are restricted and untested. r²SCAN has no exact exchange, and usually puts barriers too low. Spin–orbit coupling is left out, but for the levels of free O, OH and halogen atoms, which are from separate first-order PBE0 runs in our DFT code.", "thermal_terms": "Ideal gases at 1 bar, of rigid rotors with unscaled harmonic vibrations, each in one conformer. The entropy of modes under about 100 cm⁻¹ is damped by Grimme's formula. All the methods share these terms.", "rates": "Transition-state theory from the free reactants over each saddle, with Eckart's tunnelling. That is in series with their meeting, as hard spheres 5 Å across, and with the products' parting, by detailed balance with such a meeting (or for a single product, with its falling apart at kT/h). They're forward rates, in the limit of high pressure, with any complex in a steady state. An error of 10 kJ/mol changes one eightfold at 300 °C. The shared entropies' error can be tenfold too, and isn't in the spread."}, "known_errors": ["Against measurements on small molecules, ωB97M-V missed three of our five marks. Its reaction enthalpies are off by 7 kJ/mol on average (8%) in 27 cases with no transition metal, which passed, and by 20 (24%) in 14 with one, which missed. Its 16 rates of abstraction are off threefold on average, which passed. Its 12 other rates are off twentyfold, and their changes between like cases by 106%, which missed. The worst are its only two of transition metals: Ti(NMe2)4 with NH3 is ten million times too slow, for no known reason, and Fe(CO)4 with H2, which changes spin, 20,000 times too fast. Its 20 activation energies are off by 7 kJ/mol (42%), which missed. In that order CCSD(T), which lacks that Ti case, is off by 6%, 16%, elevenfold, eightfold and 21%. Four more cases have no calculated rate. Nearly all the rates are of silanes and germanes, and none is of Mo, W, Ru, Rh or Ir, nor of an exchange between centres, a silylation, an addition to an oxo or a transfer of O.", "In 47 random cases with a rate, most of them small, a separate search from other random starts gave one over ten times higher in 1 (2%), by 300,000 times, and over ten times lower in 2.", "DFT refines only the potential's lowest saddle for a stage, unless that fails. "], "molecules": {"Mo(EtCp)2": {"spin": "triplet", "other_spins_over_it_kJ_mol": {"singlet, as one determinant that mixes spins (⟨S²⟩ is 0.99 in ωB97M-V), so the pure spin's gap can be twice this": {"ωB97M-V": 29.4, "PW6B95-D3(BJ)": 28.2, "PBE0-D3(BJ)": 30.3, "r²SCAN-D4": 33.1}}, "charges_e": ["Mo +0.36"], "dipole_D": 1.06, "symmetry_number": 2}, "HCl": {"spin": "singlet", "reacting_bonds": ["Cl–H 1.28 Å, order 0.99"], "charges_e": ["Cl -0.13"], "dipole_D": 1.26, "symmetry_number": 1}, "MoH(EtCp)2Cl": {"spin": "singlet", "reacting_bonds": ["Mo–Cl 2.46 Å, order 0.81", "Mo–H 1.65 Å, order 0.83"], "charges_e": ["Mo +0.43"], "dipole_D": 4.72, "symmetry_number": 1}}, "the_parted_bond_in_the_product": "Cl–H 2.68 Å, order 0.00", "reaction_enthalpy_at_298_K_kJ_mol": {"ωB97M-V": -160.3, "PW6B95-D3(BJ)": -173.0, "PBE0-D3(BJ)": -164.5, "r²SCAN-D4": -177.4, "range": "17.1 kJ/mol, 10% of their mean size", "signs": "agree"}, "of_which_zero_point_kJ_mol": 17.2, "reaction_entropy_at_298_K_J_mol_K": -169.5, "ωB97M-V_reaction_free_energy_at_1_bar_kJ_mol": {"100 °C": -97.1, "200 °C": -80.0, "300 °C": -63.0, "400 °C": -46.0}, "paths": [{"whole_spin": "singlet", "tries": 88, "path": "The lowest found, which DFT didn't confirm whole, so it has no rate. A lower one may exist.", "stages": [{"no_saddle_in_DFT": "On the potential the free reactants can fall together into the product with no barrier. ωB97X-D3(BJ) single points at 20 places on that approach, from +33 to -180 kJ/mol over those molecules in their lowest spins, rise by 18 kJ/mol, so there may be a barrier of up to about that, but a search from their top found no saddle of this reaction."}]}, {"whole_spin": "triplet", "tries": 224, "path": "The lowest found. A lower one may exist.", "stages": [{"saddle_between": "the reactants' complex and the product, by descents in DFT", "imaginary_mode_cm-1": "607i", "enthalpy_over_the_free_reactants_at_298_K_kJ_mol": {"ωB97M-V": 6.0, "PW6B95-D3(BJ)": -5.7, "PBE0-D3(BJ)": -9.5, "r²SCAN-D4": -24.7, "range": "30.7 kJ/mol, 268% of their mean size", "signs": "differ"}, "of_which_zero_point_kJ_mol": 4.0, "entropy_at_298_K_J_mol_K": -146.7, "parting": ["Cl–H 1.77 Å, order 0.29"], "forming": ["Mo–Cl 3.19 Å, order 0.34", "Mo–H 1.75 Å, order 0.57"], "charge_on_the_first_reactants_atoms_e": 0.4, "spin_on_them": 1.85, "structure_Å": "Mo 0.00 0.00 0.00; C -3.82 1.07 0.12; H -3.02 1.82 -0.02; H -4.08 1.06 1.19; H -4.70 1.41 -0.43; C -3.38 -0.31 -0.35; H -3.22 -0.31 -1.44; H -4.19 -1.04 -0.17; C -2.14 -0.84 0.32; C -1.60 -0.44 1.58; H -2.00 0.35 2.22; C -0.45 -1.24 1.87; H 0.16 -1.20 2.77; C -0.28 -2.14 0.78; H 0.53 -2.86 0.69; C -1.31 -1.89 -0.17; H -1.45 -2.41 -1.12; C 1.58 2.80 2.18; H 0.78 3.54 2.06; H 1.15 1.89 2.63; H 2.31 3.22 2.90; C 2.26 2.46 0.86; H 3.07 1.74 1.03; H 2.72 3.37 0.43; C 1.33 1.88 -0.18; C -0.03 2.25 -0.42; H -0.63 2.92 0.20; C -0.48 1.58 -1.59; H -1.48 1.65 -2.03; C 0.59 0.80 -2.10; H 0.56 0.16 -2.98; C 1.70 0.98 -1.23; H 2.67 0.49 -1.31; Cl 2.79 -0.96 1.23; H 1.29 -0.01 1.17"}]}], "rates": {"whole_spin": "triplet", "°C": [100, 200, 300, 400], "log10_rate_constant_cm3_per_molecule_and_s": {"ωB97M-V": [-14.8, -14.5, -14.3, -14.1], "PW6B95-D3(BJ)": [-13.3, -13.3, -13.3, -13.3], "PBE0-D3(BJ)": [-12.8, -12.9, -12.9, -13.0], "r²SCAN-D4": [-10.7, -11.2, -11.6, -11.8], "range": [4.1, 3.3, 2.7, 2.3]}, "ωB97M-V_log10_chance_per_collision": [-5.4, -5.2, -5.0, -4.9], "ωB97M-V_limited_at_300_°C_by": "a saddle", "ωB97M-V_tunnelling_factor_at_the_highest_saddle": [1.2, 1.1, 1.1, 1.1]}, "doubts": ["A single product has to lose its energy in collisions, so at a reactor's low pressure the rate can be far lower, or the product may fall apart in another way.", "Some of these results are doubtful; see the notes after them."], "notes_on_the_results": {"doubts": ["The rate is the triplet path's, which the products in their lowest spins can reach only by a change of spin. That crossing wasn't calculated, and can make it far slower, unless they can first form in that spin at little cost."]}, "run_times": ["search over shapes, conformers and spins, with the learned potential OrbMol-v2, 2 runs (33 to 35 atoms): 263 to 293 s each on 16 vCPUs (Intel Xeon).", "ωB97X-D3(BJ) relaxations and vibrations, and single points in four functionals, in PySCF, 2 runs (33 to 35 atoms): 11,143 to 12,511 s each on 16 vCPUs (AMD EPYC).", "search over shapes, conformers and spins, with the learned potential OrbMol-v2 (2 atoms): 10 s on 4 vCPUs (AMD EPYC).", "ωB97X-D3(BJ) relaxations and vibrations, and single points in four functionals, in PySCF (2 atoms): 8 s on 4 vCPUs (AMD EPYC).", "search for a reaction's path, with the learned potential OrbMol-v2, 3 runs (35 atoms): 2,105 to 3,192 s each on 16 vCPUs (AMD EPYC).", "ωB97X-D3(BJ) single points along a path, and a saddle search from its top, in PySCF (35 atoms): 47,816 s on 16 vCPUs (AMD EPYC).", "ωB97X-D3(BJ) saddle search and vibrations, and single points in four functionals, in PySCF (35 atoms): 18,846 s on 16 vCPUs (AMD EPYC)."]}